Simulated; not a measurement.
{"material": "I4/mmm Ba₂ZrS₄(001) on P-43m Cu₃TaSe₄(100)", "family": "junctions of semiconductors and insulators", "design": {"substrate": "Cu3TaSe4", "film": "Ba2ZrS4", "fit": 1}, "method": "One abrupt interface between two stoichiometric slabs in vacuum, at 0 K, with the film strained to the substrate. Indices are on the axes of each space group's standard setting. Each crystal was relaxed beforehand in r²SCAN+rVV10 in VASP. The learned potential PET-MAD ranked its faces and endings, and with D3 chose the arrangement, and but for magnetic metals and some other magnets set the film's thinning and inner displacements and each slab's far face, which DFT holds as they are. r²SCAN+rVV10 in our DFT code (PAW, 480 eV, dipole correction) relaxed up to 6 Å on each side of the interface, and the same atoms of each slab alone, for up to three pairs of endings. The values are those of the pair with the highest work of separation less the cost of its two cuts, which is the potential's less what the bare slabs gain in DFT. That pair's bare substrate is then looked up in a table, made once beforehand, of the slabs that this library's calculations relaxed for the same cut of that face. The lowest in the same cell and on the same k-mesh is taken, unless one on another mesh, or in a smaller cell that tiles this one, is clearly lower. Any with more paired anions is passed over. The table's slab is run as it stands, in this cell and on this k-mesh, and here it's 0.20 J/m² lower than the search's own. So the work of separation, the substrate's bare levels and the dipole are that slab's. The bare film is the search's own, and may not be its lowest. The field that carries the joined cell's band edges to the interface is still fitted with the search's own slab. Band edges are those of the unstrained bulk crystals in HSE06, plus any spin–orbit shift, lined up by the atoms' potentials in each slab's middle, and followed to the interface along any field there. The spin–orbit shifts of Cu₃TaSe₄ and Ba₂ZrS₄ are from r²SCAN in VASP.", "check_against_measurements": {"summary": "The valence offsets were compared with published measurements on 103 pairs, whatever face was measured, and the conduction offsets on 40, many of them derived from measured gaps. They were 0.91 and 0.93 eV off (root mean square). Half of the valence offsets were within 0.38 eV, but 19 missed by over 1 eV, and the worst by 3.9 eV. Sorted afterwards, those with a face that is said to be made neutral by a partly filled plane, or with a warning of a field, did no better than predicting no change, and those with a gap of over 6 eV were about 1.2 eV off. The work and the dipole are unchecked. About a fifth of the library was added after this comparison: most of its magnets, ordered alloys and semimetals, every crystal of over 24 atoms, and those with Pr, Nd or a noble gas.", "properties": {"valence offset": {"bar": "missed, with a mean error in a change of 0.92 eV, against a bar of 0.35 and 1.76 for predicting no change", "least_change_taken_as_resolved": "0.95 eV"}, "conduction offset": {"bar": "missed, with a mean error in a change of 0.70 eV, against a bar of 0.35 and 1.42 for predicting no change", "least_change_taken_as_resolved": "0.95 eV"}}}, "known_limit": "Our DFT code often warns that a k-mesh, which is shifted off Γ, lacks the crystal's symmetry. For 107 bulk crystals with that warning, the HSE06 gaps were within 0.1 eV of VASP's. Its effect on the slabs is untested.", "warnings": ["Nothing tests how far the two crystals would react in time, or whether this interface could be grown. Other faces, endings or oxygen contents can give very different values."], "caution": "Some of these results are doubtful; see the notes after them.", "substrate": {"formula": "Cu3TaSe4", "space_group": "P-43m", "lattice_lengths_A": [5.619, 5.619, 5.619], "face": "(100)", "cells_in_the_ending": 2, "outer_planes_before_relaxing": "Cu, Se₄ at 1.4 Å, Cu₄Ta₂ at 2.8 Å", "on_the_relaxed_bare_face": "each element's outermost atom lies at a depth of 0.0 Å for Se, 1.4 Å for Cu and 1.5 Å for Ta", "hse06_gap_eV": 2.39, "r2scan_rvv10_gap_without_spin_orbit_coupling_eV": 1.74, "spin_orbit_coupling_included": true, "bare_ionisation_energy_eV": 6.19, "bare_electron_affinity_eV": 3.8}, "film": {"formula": "Ba2ZrS4", "space_group": "I4/mmm", "lattice_lengths_A": [4.958, 4.958, 15.764], "face": "(001)", "cells_in_the_ending": 1, "outer_planes_before_relaxing": "S, Ba at 0.3 Å, ZrS₂ at 2.6 Å", "on_the_relaxed_bare_face": "each element's outermost atom lies at a depth of 0.0 Å for S, 0.5 Å for Ba and 2.5 Å for Zr", "note": "The lattice lengths are the unstrained crystal's, and the bare levels the strained film's.", "hse06_gap_eV": 1.36, "r2scan_rvv10_gap_without_spin_orbit_coupling_eV": 0.9, "spin_orbit_coupling_included": true, "bare_ionisation_energy_eV": 5.03, "bare_electron_affinity_eV": 3.67}, "fit": "5 cells of Ba₂ZrS₄(001) on 4 of Cu₃TaSe₄(100), with [120] along [001], in 126.3 Å² and 233 atoms; the film is strained by +1.4% and +1.4% in the plane and −0.5% along its normal", "values": {"valence_offset_eV": -0.24, "conduction_offset_eV": -1.27, "work_of_separation_J_per_m2": 0.54, "shortest_distance_across_A": 2.16, "interface_dipole_eV": -1.4, "alignment": "staggered (type II), with the lower conduction edge in Ba₂ZrS₄ and the higher valence edge in Cu₃TaSe₄"}, "standard_errors": {}, "definitions": {"valence_offset_eV": "The film's valence edge less the substrate's.", "conduction_offset_eV": "The film's conduction edge less the substrate's.", "work_of_separation_J_per_m2": "The energy to part the interface into two relaxed slabs, with the film still strained.", "shortest_distance_across_A": "The shortest distance between an atom of the substrate and one of the film.", "interface_dipole_eV": "How far joining raises the film's levels against the substrate's, from where a common vacuum level puts them."}, "search": ["the learned potential PET-MAD, with D3's dispersion, relaxed 32 placings, and has a work of separation of 0.78 J/m² for this one, against its own bare slabs", "Cu₃TaSe₄(100) is made neutral by a partly filled outer plane, and ends, before relaxing and in 2 cells of its face, in Cu, Se₄ at 1.4 Å, Cu₄Ta₂ at 2.8 Å", "Ba₂ZrS₄ ends, before relaxing and in one cell of its face, in S, Ba at 0.3 Å, ZrS₂ at 2.6 Å"], "other_endings": [], "bonding": "shortest distance across 2.16 Å (S–Cu, the film's atom first); contacts within 1.17 times their covalent radii and 0.7 Å of both atoms' shortest: S–Cu 1.6 per nm² at 2.16 Å, Ba–Se 3.2 per nm² at 3.41–3.64 Å", "structure": {"cell_A": [[0.0, 11.239, 0.0], [-11.239, 0.0, 0.0], [0.0, 0.0, 57.6]], "symbols": "Cu Se Se Se Se Cu Cu Ta Cu Cu Ta Se Se Se Se Cu Cu Se Se Se Se Cu Cu Ta Cu Cu Ta Se Se Se Se Cu Cu Se Se Se Se Cu Cu Ta Cu Cu Ta Se Se Se Se Cu Cu Se Se Se Se Cu Cu Ta Cu Cu Ta Se Se Se Se Cu Cu Se Se Se Se Cu Cu Ta Cu Cu Ta Se Se Se Se Cu Cu Se Se Se Se Cu Cu Ta Cu Cu Ta Se Se Se Se Cu Cu Se Se Se Se Cu Cu Ta Cu Cu Ta Se Se Se Se Cu Cu Se Se Se Se Cu Cu Ta Cu Cu Ta Se Se Se Se Cu S Ba Zr S S Ba S S Ba Zr S S Ba S S Ba Zr S S Ba S S Ba Zr S S Ba S S Ba Zr S S Ba S S Ba Zr S S Ba S S Ba Zr S S Ba S S Ba Zr S S Ba S S Ba Zr S S Ba S S Ba Zr S S Ba S S Ba Zr S S Ba S S Ba Zr S S Ba S S Ba Zr S S Ba S S Ba Zr S S Ba S S Ba Zr S S Ba S", "substrate_atoms": 128, "positions_from_the_learned_potential_A": [[-8.44, 2.81, 6.55], [-7.0, 4.24, 7.67], [-4.25, 6.99, 7.68], [-1.39, 4.23, 7.64], [-9.85, 7.01, 7.64], [-11.24, 8.36, 9.07], [-8.5, 5.62, 9.07], [-8.43, 2.81, 9.12], [-0.0, 2.87, 9.07], [-2.76, 5.61, 9.07], [-8.43, 8.43, 8.97], [-9.85, 4.22, 10.51], [-1.4, 7.01, 10.51], [-4.21, 4.2, 10.43], [-1.42, 1.41, 10.43], [-8.43, 2.81, 11.87], [-8.43, 8.43, 11.87], [-7.02, 4.22, 13.27], [-4.22, 7.02, 13.27], [-1.4, 4.22, 13.27], [-9.84, 7.02, 13.27], [-0.0, 8.43, 14.68], [-8.43, 5.62, 14.68], [-8.43, 2.81, 14.68], [0.0, 2.81, 14.68], [-2.81, 5.62, 14.68], [-8.43, 8.43, 14.68], [-9.84, 4.22, 16.09], [-1.4, 7.02, 16.09], [-4.22, 4.22, 16.09], [-1.4, 1.4, 16.09], [-8.43, 2.81, 17.49], [-8.43, 8.43, 17.49], [-7.02, 4.22, 18.89], [-4.22, 7.02, 18.89], [-1.4, 4.22, 18.89], [-9.84, 7.02, 18.89], [-0.0, 8.43, 20.3], [-8.43, 5.62, 20.3], [-8.43, 2.81, 20.3], [0.0, 2.81, 20.3], [-2.81, 5.62, 20.3], [-8.43, 8.43, 20.3], [-9.84, 4.22, 21.71], [-1.4, 7.02, 21.71], [-4.22, 4.22, 21.71], [-1.4, 1.4, 21.71], [-8.34, 2.89, 23.12], [-8.43, 8.43, 23.09], [-6.92, 4.25, 24.56], [-4.29, 6.98, 24.56], [-1.43, 4.27, 24.43], [-9.86, 7.03, 24.47], [-0.05, 8.31, 25.95], [-8.41, 5.68, 25.84], [-8.39, 2.88, 25.96], [-11.18, 2.92, 25.74], [-2.84, 5.56, 25.92], [-8.49, 8.47, 25.88], [-9.86, 4.32, 27.2], [-1.49, 6.94, 27.36], [-4.1, 4.01, 27.45], [-1.2, 1.32, 27.12], [-7.94, 9.14, 28.46], [-2.82, 8.43, 6.55], [-1.38, 9.86, 7.67], [-9.87, 1.38, 7.68], [-7.01, 9.85, 7.64], [-4.23, 1.39, 7.64], [-5.62, 2.74, 9.07], [-2.88, 0.0, 9.07], [-2.81, 8.43, 9.12], [-5.62, 8.49, 9.07], [-8.37, 11.23, 9.07], [-2.81, 2.81, 8.97], [-4.23, 9.84, 10.51], [-7.02, 1.39, 10.51], [-9.83, 9.82, 10.43], [-7.04, 7.03, 10.43], [-2.81, 8.43, 11.87], [-2.81, 2.81, 11.87], [-1.4, 9.84, 13.27], [-9.84, 1.4, 13.27], [-7.02, 9.84, 13.27], [-4.22, 1.4, 13.27], [-5.62, 2.81, 14.68], [-2.81, 0.0, 14.68], [-2.81, 8.43, 14.68], [-5.62, 8.43, 14.68], [-8.43, 0.0, 14.68], [-2.81, 2.81, 14.68], [-4.22, 9.84, 16.09], [-7.02, 1.4, 16.09], [-9.84, 9.84, 16.09], [-7.02, 7.02, 16.09], [-2.81, 8.43, 17.49], [-2.81, 2.81, 17.49], [-1.4, 9.84, 18.89], [-9.84, 1.4, 18.89], [-7.02, 9.84, 18.89], [-4.22, 1.4, 18.89], [-5.62, 2.81, 20.3], [-2.81, 0.0, 20.3], [-2.81, 8.43, 20.3], [-5.62, 8.43, 20.3], [-8.43, 0.0, 20.3], [-2.81, 2.81, 20.3], [-4.22, 9.84, 21.71], [-7.02, 1.4, 21.71], [-9.84, 9.84, 21.71], [-7.02, 7.02, 21.71], [-2.87, 8.36, 23.13], [-2.82, 2.81, 23.08], [-1.43, 9.72, 24.53], [-9.74, 1.46, 24.48], [-7.05, 9.86, 24.48], [-4.2, 1.38, 24.46], [-5.56, 2.73, 25.95], [-2.8, 11.2, 25.86], [-2.86, 8.38, 25.98], [-5.66, 8.49, 25.91], [-8.4, 0.04, 25.93], [-2.72, 2.76, 25.84], [-4.26, 9.88, 27.3], [-7.03, 1.43, 27.37], [-9.91, 9.89, 27.28], [-7.07, 7.13, 27.37], [-3.02, 2.13, 28.47], [-7.33, 10.05, 51.05], [-10.69, 11.18, 50.6], [-7.32, 10.06, 48.53], [-8.45, 1.06, 48.5], [-9.57, 8.93, 48.49], [-10.7, 11.18, 46.29], [-2.83, 1.06, 45.93], [-10.7, 11.18, 43.22], [-2.83, 1.07, 42.86], [-10.7, 11.18, 40.66], [-9.57, 8.93, 40.65], [-8.45, 1.07, 40.65], [-7.32, 10.06, 38.45], [-10.7, 11.18, 38.09], [-7.33, 10.06, 35.38], [-10.7, 11.18, 35.02], [-2.84, 1.08, 32.84], [-1.71, 10.07, 32.7], [-0.6, 2.16, 32.67], [-10.57, 11.1, 30.6], [-3.17, 0.93, 30.26], [-2.84, 1.06, 51.05], [-6.19, 2.19, 50.6], [-2.82, 1.07, 48.53], [-3.95, 3.31, 48.5], [-5.07, 11.18, 48.49], [-6.2, 2.19, 46.29], [-9.57, 3.31, 45.93], [-6.2, 2.19, 43.22], [-9.57, 3.31, 42.86], [-6.2, 2.19, 40.66], [-5.08, 11.18, 40.65], [-3.95, 3.32, 40.65], [-2.83, 1.07, 38.45], [-6.2, 2.18, 38.09], [-2.83, 1.06, 35.38], [-6.2, 2.19, 35.02], [-9.58, 3.3, 32.81], [-8.46, 1.04, 32.81], [-7.31, 4.4, 32.88], [-6.25, 2.22, 30.62], [-9.54, 3.31, 30.33], [-5.09, 5.55, 51.05], [-8.44, 6.68, 50.6], [-5.07, 5.56, 48.53], [-6.2, 7.81, 48.5], [-7.32, 4.44, 48.49], [-8.45, 6.68, 46.29], [-0.58, 7.8, 45.93], [-8.45, 6.68, 43.22], [-0.58, 7.81, 42.86], [-8.45, 6.69, 40.66], [-7.32, 4.44, 40.65], [-6.2, 7.81, 40.65], [-5.08, 5.56, 38.45], [-8.45, 6.68, 38.09], [-5.08, 5.56, 35.38], [-8.45, 6.69, 35.02], [-0.57, 7.82, 32.79], [-10.71, 5.54, 32.89], [-9.55, 8.95, 32.85], [-8.45, 6.5, 30.67], [-0.27, 7.77, 30.32], [-0.59, 7.8, 51.05], [-3.94, 8.93, 50.6], [-0.57, 7.81, 48.53], [-1.7, 10.05, 48.5], [-2.83, 6.68, 48.49], [-3.95, 8.93, 46.29], [-7.32, 10.05, 45.93], [-3.95, 8.93, 43.22], [-7.32, 10.06, 42.86], [-3.95, 8.93, 40.66], [-2.83, 6.68, 40.65], [-1.71, 10.06, 40.65], [-0.58, 7.81, 38.45], [-3.95, 8.93, 38.09], [-0.58, 7.81, 35.38], [-3.95, 8.93, 35.02], [-7.32, 10.03, 32.88], [-6.21, 7.81, 32.85], [-5.09, 11.18, 32.87], [-4.09, 8.93, 30.57], [-7.26, 10.12, 30.25], [-9.58, 3.3, 51.05], [-1.7, 4.43, 50.6], [-9.56, 3.31, 48.53], [-10.69, 5.56, 48.5], [-0.58, 2.19, 48.49], [-1.7, 4.44, 46.29], [-5.08, 5.56, 45.93], [-1.71, 4.44, 43.22], [-5.08, 5.56, 42.86], [-1.7, 4.44, 40.66], [-0.58, 2.19, 40.65], [-10.7, 5.56, 40.65], [-9.57, 3.31, 38.45], [-1.7, 4.43, 38.09], [-9.57, 3.31, 35.38], [-1.7, 4.44, 35.02], [-5.07, 5.55, 32.76], [-3.9, 3.34, 32.74], [-2.81, 6.7, 32.71], [-1.47, 4.69, 30.51], [-5.24, 5.67, 30.3]], "relaxed_positions_A": [[-8.44, 2.81, 6.55], [-7.0, 4.24, 7.67], [-4.25, 6.99, 7.68], [-1.39, 4.23, 7.64], [-9.85, 7.01, 7.64], [-11.24, 8.36, 9.07], [-8.5, 5.62, 9.07], [-8.43, 2.81, 9.12], [-0.0, 2.87, 9.07], [-2.76, 5.61, 9.07], [-8.43, 8.43, 8.97], [-9.85, 4.22, 10.51], [-1.4, 7.01, 10.51], [-4.21, 4.2, 10.43], [-1.42, 1.41, 10.43], [-8.43, 2.81, 11.87], [-8.43, 8.43, 11.87], [-7.02, 4.22, 13.27], [-4.22, 7.02, 13.27], [-1.4, 4.22, 13.27], [-9.84, 7.02, 13.27], [0.0, 8.43, 14.68], [-8.43, 5.62, 14.68], [-8.43, 2.81, 14.68], [0.0, 2.81, 14.68], [-2.81, 5.62, 14.68], [-8.43, 8.43, 14.68], [-9.84, 4.22, 16.09], [-1.4, 7.02, 16.09], [-4.22, 4.22, 16.09], [-1.4, 1.4, 16.09], [-8.43, 2.81, 17.49], [-8.43, 8.43, 17.49], [-7.02, 4.22, 18.89], [-4.22, 7.02, 18.89], [-1.4, 4.22, 18.89], [-9.84, 7.02, 18.89], [0.0, 8.43, 20.3], [-8.43, 5.62, 20.3], [-8.43, 2.81, 20.3], [0.0, 2.81, 20.3], [-2.81, 5.62, 20.3], [-8.43, 8.43, 20.3], [-9.84, 4.22, 21.71], [-1.4, 7.02, 21.71], [-4.22, 4.22, 21.71], [-1.4, 1.4, 21.71], [-8.35, 2.88, 23.11], [-8.43, 8.43, 23.09], [-6.92, 4.25, 24.54], [-4.3, 6.98, 24.54], [-1.43, 4.26, 24.43], [-9.85, 7.02, 24.47], [-0.05, 8.32, 25.93], [-8.41, 5.67, 25.85], [-8.39, 2.87, 25.94], [-11.18, 2.91, 25.76], [-2.84, 5.56, 25.91], [-8.48, 8.47, 25.88], [-9.85, 4.31, 27.2], [-1.48, 6.95, 27.33], [-4.11, 4.02, 27.43], [-1.22, 1.32, 27.14], [-7.96, 9.12, 28.48], [-2.82, 8.43, 6.55], [-1.38, 9.86, 7.67], [-9.87, 1.38, 7.68], [-7.01, 9.85, 7.64], [-4.23, 1.39, 7.64], [-5.62, 2.74, 9.07], [-2.88, 0.0, 9.07], [-2.81, 8.43, 9.12], [-5.62, 8.49, 9.07], [-8.37, 11.23, 9.07], [-2.81, 2.81, 8.97], [-4.23, 9.84, 10.51], [-7.02, 1.39, 10.51], [-9.83, 9.82, 10.43], [-7.04, 7.03, 10.43], [-2.81, 8.43, 11.87], [-2.81, 2.81, 11.87], [-1.4, 9.84, 13.27], [-9.84, 1.4, 13.27], [-7.02, 9.84, 13.27], [-4.22, 1.4, 13.27], [-5.62, 2.81, 14.68], [-2.81, 0.0, 14.68], [-2.81, 8.43, 14.68], [-5.62, 8.43, 14.68], [-8.43, 0.0, 14.68], [-2.81, 2.81, 14.68], [-4.22, 9.84, 16.09], [-7.02, 1.4, 16.09], [-9.84, 9.84, 16.09], [-7.02, 7.02, 16.09], [-2.81, 8.43, 17.49], [-2.81, 2.81, 17.49], [-1.4, 9.84, 18.89], [-9.84, 1.4, 18.89], [-7.02, 9.84, 18.89], [-4.22, 1.4, 18.89], [-5.62, 2.81, 20.3], [-2.81, 0.0, 20.3], [-2.81, 8.43, 20.3], [-5.62, 8.43, 20.3], [-8.43, 0.0, 20.3], [-2.81, 2.81, 20.3], [-4.22, 9.84, 21.71], [-7.02, 1.4, 21.71], [-9.84, 9.84, 21.71], [-7.02, 7.02, 21.71], [-2.87, 8.36, 23.13], [-2.82, 2.81, 23.08], [-1.43, 9.73, 24.51], [-9.76, 1.45, 24.47], [-7.04, 9.86, 24.48], [-4.2, 1.37, 24.47], [-5.57, 2.74, 25.93], [-2.8, 11.19, 25.87], [-2.86, 8.37, 25.97], [-5.65, 8.49, 25.91], [-8.41, 0.04, 25.91], [-2.73, 2.75, 25.85], [-4.24, 9.87, 27.31], [-7.03, 1.42, 27.35], [-9.9, 9.9, 27.27], [-7.07, 7.14, 27.37], [-3.01, 2.18, 28.5], [-7.34, 10.05, 51.08], [-10.69, 11.18, 50.63], [-7.32, 10.06, 48.56], [-8.45, 1.06, 48.52], [-9.57, 8.93, 48.52], [-10.7, 11.18, 46.32], [-2.83, 1.06, 45.96], [-10.7, 11.18, 43.25], [-2.83, 1.07, 42.89], [-10.7, 11.18, 40.68], [-9.57, 8.93, 40.68], [-8.45, 1.07, 40.68], [-7.33, 10.06, 38.47], [-10.7, 11.18, 38.12], [-7.33, 10.06, 35.41], [-10.7, 11.18, 35.05], [-2.84, 1.08, 32.86], [-1.71, 10.07, 32.73], [-0.6, 2.17, 32.73], [-10.56, 11.1, 30.61], [-3.16, 0.95, 30.27], [-2.84, 1.06, 51.08], [-6.19, 2.19, 50.63], [-2.82, 1.07, 48.56], [-3.95, 3.31, 48.52], [-5.08, 11.18, 48.52], [-6.2, 2.19, 46.32], [-9.57, 3.31, 45.96], [-6.2, 2.19, 43.25], [-9.57, 3.31, 42.89], [-6.2, 2.19, 40.68], [-5.08, 11.18, 40.68], [-3.96, 3.32, 40.68], [-2.83, 1.07, 38.47], [-6.2, 2.18, 38.12], [-2.83, 1.07, 35.41], [-6.2, 2.19, 35.05], [-9.58, 3.3, 32.83], [-8.45, 1.04, 32.84], [-7.31, 4.4, 32.88], [-6.24, 2.23, 30.61], [-9.57, 3.3, 30.35], [-5.09, 5.55, 51.08], [-8.44, 6.68, 50.63], [-5.07, 5.56, 48.56], [-6.2, 7.81, 48.52], [-7.33, 4.44, 48.52], [-8.45, 6.68, 46.32], [-0.58, 7.8, 45.96], [-8.45, 6.68, 43.25], [-0.58, 7.81, 42.89], [-8.45, 6.69, 40.68], [-7.33, 4.44, 40.68], [-6.2, 7.81, 40.68], [-5.08, 5.56, 38.47], [-8.45, 6.68, 38.12], [-5.08, 5.56, 35.41], [-8.45, 6.69, 35.05], [-0.57, 7.83, 32.81], [-10.71, 5.55, 32.91], [-9.55, 8.95, 32.88], [-8.45, 6.5, 30.67], [-0.28, 7.77, 30.33], [-0.59, 7.8, 51.08], [-3.95, 8.93, 50.63], [-0.57, 7.81, 48.56], [-1.71, 10.05, 48.52], [-2.83, 6.68, 48.52], [-3.95, 8.93, 46.32], [-7.33, 10.05, 45.96], [-3.96, 8.93, 43.25], [-7.33, 10.06, 42.89], [-3.95, 8.93, 40.68], [-2.83, 6.68, 40.68], [-1.71, 10.06, 40.68], [-0.58, 7.81, 38.47], [-3.95, 8.93, 38.12], [-0.59, 7.81, 35.41], [-3.95, 8.93, 35.05], [-7.32, 10.04, 32.92], [-6.22, 7.81, 32.87], [-5.09, 11.18, 32.87], [-4.1, 8.93, 30.58], [-7.26, 10.12, 30.26], [-9.58, 3.3, 51.08], [-1.7, 4.43, 50.63], [-9.57, 3.31, 48.56], [-10.7, 5.56, 48.52], [-0.58, 2.19, 48.52], [-1.71, 4.44, 46.32], [-5.08, 5.56, 45.96], [-1.71, 4.44, 43.25], [-5.08, 5.56, 42.89], [-1.71, 4.44, 40.68], [-0.58, 2.19, 40.68], [-10.7, 5.56, 40.68], [-9.57, 3.31, 38.47], [-1.71, 4.43, 38.12], [-9.58, 3.31, 35.41], [-1.71, 4.44, 35.05], [-5.07, 5.56, 32.78], [-3.9, 3.34, 32.77], [-2.82, 6.71, 32.76], [-1.5, 4.66, 30.56], [-5.22, 5.68, 30.31]], "largest_force_eV_per_A": 0.027}, "notes_on_the_results": {"warnings": ["Cu₃TaSe₄'s bare levels, and so the dipole, are those of its partly filled plane, and may be far from a real surface's. So may the line-up, where the crystals hardly bond.", "Alone, the slab of Cu₃TaSe₄ has rearranged, moving an atom of Cu by 4.0 Å. Its bare levels are that slab's, and the work is measured against it.", "The method joins the film to the table's slab again only where under 0.5 J/m² of work is left, so this joined cell is the search's own, and may not be the lowest. A lower one would have a higher work, and could have another line-up and dipole.", "The comparison with measurements had each search's own bare slabs and joined cell, so it doesn't test a work that is found this way."]}, "run_times": ["structure search with the learned potential PET-MAD and D3 (233 atoms): 301 s on 16 vCPUs (Intel Xeon).", "r²SCAN+rVV10 potentials and edges of a bulk crystal in our DFT code, 2 runs (7 to 8 atoms): 5 to 7 s each on 16 vCPUs (AMD EPYC).", "HSE06 band edges of a bulk crystal in our DFT code, 2 runs (7 to 8 atoms): 10 to 12 s each on 16 vCPUs (AMD EPYC).", "r²SCAN+rVV10 relaxation of a slab in our DFT code, 3 runs (105 to 233 atoms): 64 to 1,465 s each on 16 vCPUs (AMD EPYC, Intel Xeon).", "r²SCAN+rVV10 single point of a slab in our DFT code, 3 runs (105 to 233 atoms): 131 to 1,004 s each on 16 vCPUs (Intel Xeon).", "r²SCAN+rVV10 single point of the table's slab in our DFT code (128 atoms): 138 s on 16 vCPUs (Intel Xeon).", "HSE06 band edges of Cu₃TaSe₄, at listed points and over the zone, in our DFT code (8 atoms): 18 s on 16 vCPUs (AMD EPYC).", "HSE06 band edges of Ba₂ZrS₄, at listed points and over the zone, in our DFT code (7 atoms): 15 s on 16 vCPUs (AMD EPYC)."]}